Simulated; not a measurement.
{"film": "amorphous In–Ga–Zn oxide (In:Ga:Zn = 3:1:1)", "defect": "an added N₂ molecule", "series": "N₂ molecules in amorphous In–Ga–Zn oxide (In:Ga:Zn = 3:1:1), from site to site", "method": "Plane-wave PAW DFT in our DFT code, at the one k-point (¼, ¼, ¼) and at the film's own fixed lattice. r²SCAN found the structures, with the middle of a smooth cutoff at 330 eV in the searches and then at 540 eV. HSE06, DD-PBE0 and HISS are single points at those structures, at 510 eV. DD-PBE0 has 1/ε∞ = 0.26 of exact exchange, by the film's calculated ε∞, and HISS is a double range-separated hybrid. An even number of electrons was relaxed without spin, and then tested for a lower magnetic state in r²SCAN, but not in the hybrids. \"HSE06, relaxed\" is no single point, but has each structure converged again in HSE06. At each charge DFT relaxed starting structures about the site. Where a first round of those gave a form of the wanted sort, with an even number of electrons, a learned potential proposed more. The lowest form of that sort was taken, which needn't be the lowest in the cell. Where hops were searched, it then settled, step by step, into any lower minimum that it reaches with its charge kept, either over less than 0.2 eV or, if that minimum is no hop away, by a way no higher than its lowest hop. The film wasn't annealed about it. Only whole, neutral N₂ was searched. The first starts lay within about 3.5 Å of the chosen O, and were followed wherever they relaxed to. No dispersion correction was added, which would lower a molecule's energy in the film. Its turning and rattling are treated as harmonic vibrations, which is crude in a wide void. A hop moves the defect by over 1.5 Å, or changes which anions are bonded to each other. It keeps its charge all the way, and in r²SCAN has a barrier back of at least 0.15 eV. Ways on which the charge leaves for a band weren't aimed at, and don't count. A hop may only cross the void that it's in, and leaving that can take several times as much, so the lowest doesn't show how mobile it is. It starts beside its cell's widest void, so the barriers to leaving that are probably higher than those between narrower places. A hop's barrier is r²SCAN's highest saddle over the start, with no zero-point energy or correction for images. Where it has several, those within 0.1 eV of that one were tested too, and some lower ones, as where its prefactor is large. Its rate adds the waiting time over any of them that lengthens the wait by a quarter or more in some method. An untested one may still be the slowest. A rate is along that one way, and counts no time in any minimum but the start. A hop's end may fall further. A single hop may be undone, so these aren't the activation energies of diffusion. Climbing-image nudged elastic bands (NEBs) ran towards the likeliest neighbouring minima. A saddle was sought at each hump, and any that converged was relaxed down both sides, until saddles, or NEBs with no hump, joined the two ends, or a few rounds had run. The lowest hops found are given, with each sort of end in turn. Rates are from harmonic transition-state theory with quantum modes and no thermal expansion, times Skodje and Truhlar's tunnelling factor for a parabolic barrier. A prefactor is one saddle's rate divided by exp(−barrier/kT), so it includes the zero-point energy, which the barrier leaves out. Every method's rate has r²SCAN's prefactor, in which any other mode within 15 cm⁻¹ of zero counts as 15. The modes are the whole cell's, at the lower cutoff. Structures and charges are r²SCAN's. A way that was still unjoined after a few rounds of NEBs was dropped, unless those put it under every joined hop, in which case more were run. In, Ga and Zn count as bonded to O, F or N within 2.65, 2.35 and 2.5 Å, and to Cl within 0.35 more. Two anions are bonded within 2.1 Å, or 2.3 with Cl. A metal's count of O leaves out an added O₂. Its bond to O is broken or made if it passes that length by 0.15 Å on both sides.", "film's_making": "The film is modelled by 8 cubic, periodic and stoichiometric cells of 168 atoms, with no surface and no hydrogen of their own. A learned potential cooled each from a melt, at 10 K/ps from 1,900 to 700 K, at no pressure. r²SCAN relaxed the cells to zero pressure, though a cube keeps a shear stress of about 1 GPa, and aged them: it put a vacancy (neutral, and +2) or a proton at each O, or a hydride beside each metal atom, relaxed, undid that and relaxed again, and kept any form that was over 0.04 eV lower with no O–O or metal–metal bond. A wider search can still find lower ones. A sputtered or ALD film isn't made so, and its structure may differ.", "known_errors": "At 14 sites of seven such defects in two compositions, r²SCAN's search was repeated with about twice the starts and paths. Two, of F and Cl in an O's place, found lower starts and hadn't ended. Of the others' 14 lowest barriers, eight stayed within 0.05 eV, and six fell, by 3 to 23%, so a lower hop is often missed. Converged again in cells four times as large, in r²SCAN at the lower cutoff, 13 barriers moved by 0.06 eV (root mean square; 4% of their mean), and one of them by about 20%. Another, which moves 26 atoms, didn't converge there. At the same structures, 94 r²SCAN barriers, none of them O₂'s, differed in VASP by 0.05 eV (root mean square; 4% of their mean), and the oxide ion's by 9%. Against the RPA at the same structures, 131 barriers of F, Cl, N₂ and the oxide ion differed by 8% in r²SCAN, 4% in HSE06, 5% in DD-PBE0 and 14% in HISS (root mean squares, over their mean of 1.3 eV). These defects' prefactors weren't tested, and nor was the harmonic approximation.", "lab_check": "We know of no measured barrier or rate that is surely this defect's, so these values are unchecked.", "cell": {"atoms": "In42 Ga14 Zn14 O98", "side_Å": 12.91, "film's_density_g/cm³": 6.27}, "site": "cell 2, site 113, an O that was chosen beside its cell's widest void", "charges": [{"charge": "0", "start": {"it_is": "an N₂ molecule", "bonds": ["N–N at 1.093 Å"], "its_anions": [{"atom": "N", "its_metals_(and_how_many_O_each_has)": "none", "Bader_charge_e": -0.03}, {"atom": "N", "its_metals_(and_how_many_O_each_has)": "none", "Bader_charge_e": -0.03}]}, "search": "12 relaxations at neighbouring places, 6 NEBs and 3 saddles, some of which may be the same", "hops": [{"hop": "N₂ moves to another place", "its_move_Å": 3.86, "saddles_on_the_way": 1, "film's_change": {"furthest_move": "N by 4.53 Å", "move_over_0.5_Å": "2 N, 5 In, 10 O and 1 Zn", "bonds_broken": "8 In–O, 1 Ga–O and 2 Zn–O", "bonds_made": "7 In–O and 2 Zn–O"}, "saddle": {"its_unstable_mode_moves_most": "N", "bonds": ["N–N at 1.100 Å"], "its_anions": [{"atom": "N", "its_metals_(and_how_many_O_each_has)": "none", "Bader_charge_e": -0.05}, {"atom": "N", "its_metals_(and_how_many_O_each_has)": "In at 2.54 Å (5 O), In at 2.60 Å (4 O)", "Bader_charge_e": -0.06}], "atoms_within_3.5_Å_of_the_moving_N_xyz": "N 0.00 0.00 0.00; N -0.21 -0.80 -0.72; In 2.34 -0.75 0.62; In -1.72 1.72 -0.92; O 0.98 -2.39 0.64; O -2.67 0.22 0.12; O -0.58 0.98 -2.47; O 2.56 0.56 -1.09; O -1.29 -0.48 2.63; In -1.07 -2.33 1.54; O -1.13 2.91 0.69; O 1.83 -0.85 2.75; In 1.47 1.10 -2.97"}, "end": {"it_is": "an N₂ molecule", "bonds": ["N–N at 1.097 Å"], "its_anions": [{"atom": "N", "its_metals_(and_how_many_O_each_has)": "In at 2.62 Å (5 O)", "Bader_charge_e": -0.14}, {"atom": "N", "its_metals_(and_how_many_O_each_has)": "none", "Bader_charge_e": 0.03}]}, "end_over_the_start_eV": {"r²SCAN": 1.14, "HSE06": 1.11, "DD-PBE0": 1.1, "HISS": 0.95, "HSE06, relaxed": 1.11}, "barrier_eV": {"r²SCAN": 2.58, "HSE06": 2.52, "DD-PBE0": 2.51, "HISS": 2.41, "HSE06, relaxed": 2.52}, "barrier's_range_across_methods": {"eV": 0.17, "percent_of_their_mean": 7}, "notes": ["It has no rates, as the start or the saddle has another imaginary mode, or the saddle none.", "Much of the cell rearranges on the way, so its barrier and prefactor may depend strongly on the cell's size."]}], "barriers_of_the_other_hops_that_were_found,_in_r²SCAN_at_the_lower_cutoff_eV": [2.82]}], "note_on_the_runs": "A run of rough relaxations has up to four, with the time of all and the steps of the longest.", "run_times": ["rough r²SCAN relaxations of a search, in our DFT code, 3 runs (170 atoms): 869 to 1,974 s each on 4 vCPUs (AMD EPYC 9755, Intel Xeon).", "rough r²SCAN bands, with their saddles and descents, in our DFT code, 6 runs (170 atoms): 544 to 7,332 s each on 4 vCPUs (AMD EPYC, AMD EPYC 9755, Intel Xeon).", "r²SCAN saddle search and single point, in our DFT code (170 atoms): 509 s on 8 vCPUs (Intel Xeon).", "single points in HSE06, DD-PBE0, HISS, with the search for lower states, in our DFT code, 2 runs (170 atoms): 41 s each on one H100.", "HSE06 saddle search and single point, in our DFT code (170 atoms): 35 s on one H100.", "r²SCAN relaxation and single point, in our DFT code (170 atoms): 276 s on 8 vCPUs (AMD EPYC).", "HSE06 relaxation and single point, in our DFT code (170 atoms): 24 s on one H100.", "the whole cell's rough r²SCAN force constants, by finite differences, in our DFT code, 2 runs (170 atoms): 233 to 236 s each on one H100."]}